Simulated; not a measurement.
{"formula": "BaSr7Nb8O24", "space_group": "Pm-3m", "property": "plasma frequency and Fermi velocity", "method": {"name": "r²SCAN", "program": "The DFT code and BoltzTraP2 26.3.1", "known_error": "In our tests on 28 metals, its plasma frequencies missed the measured ones by 13% in the median and were mostly too high, most of all in the magnets Fe and FeSn, at 1.7 and 2.6 times the measured."}, "notes": ["BoltzTraP2 interpolated the bands from 728 irreducible k-points. The sums over the Fermi surface are at 300 K, without spin–orbit coupling. The plasma frequency is Drude's, unscreened. All electrons are taken to have one mean free path λ, which isn't calculated. Correlations that make electrons heavier are left out."], "structure": {"cell": {"a": 8.092}, "sites": [["Ba", "1a", 0, 0, 0], ["Sr", "1b", 0.5, 0.5, 0.5], ["Sr", "3c", 0, 0.5, 0.5], ["Sr", "3d", 0.5, 0, 0], ["Nb", "8g", 0.2509, 0.2509, 0.2509], ["O", "12i", 0, 0.2529, 0.2529], ["O", "12j", 0.5, 0.2508, 0.2508]], "relaxed_in": "r²SCAN", "starting_structure": "a guess, made by putting other elements into another crystal's structure, and relaxing or resizing it with learned potentials"}, "values": {"plasma_frequency_eV": 4.74, "rms_fermi_velocity_1e5_m_per_s": 6.88, "resistivity_times_mean_free_path_1e-16_ohm_m2": 15.1}, "ground_state": {"method": "r²SCAN", "program": "dft", "energy_above_hull_meV_per_atom": 3, "magnetic_order": "none"}, "notes_on_the_results": {"notes": ["On their own k-mesh, these sums have 0.24 states per eV and atom at the Fermi level."]}, "run_times": {"this_property": ["r²SCAN single point with band energies, 12 runs (40 atoms, 5×5×5 k-mesh): from 15 s (bands at 14 k-points) to 3.4 min (bands at 320 k-points) on 16 vCPUs (Intel Xeon), summing to 22 min.", "BoltzTraP2, band interpolation and Boltzmann transport, 6 runs (40 atoms, 10 bands): from 4 s (140 irreducible k-points) to 13 s (728 irreducible k-points) on 4 vCPUs (AMD EPYC), summing to 40 s.", "Together these used 5.8 vCPU-hours."]}}